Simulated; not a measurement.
{"series": "Pairs of W on a site of In with a defect on a site of Zn in crystalline InGaZnO4 with Ga and Zn ordered, at the charge +2", "what_changes": "the partner", "about": "These values are gathered from the members' own records, and the series may have further members that aren't given here. A pair of members is compared in the methods that have both. The methods disagree on it if two put it in opposite orders, each by more than any stated margin, and it's otherwise too close to tell if one is within that margin. Signs are counted likewise. A percentage is null where the mean size is within the margin. Agreement between methods doesn't show that they're right.", "quantities": [{"quantity": "the relaxation volume with the Fermi level tied to the conduction band's edge, in Å³", "methods_and_checks": ["Plane-wave PAW DFT, from supercells' stresses, with each method on its own lattice. Against measurements, and as a share of their mean size, HSE06 missed the volumes of 12 dopants in Si, Ge, GaAs and diamond by 20% on average, the pressure shifts of 16 levels in Si, Ge, GaAs and InP by 19%, and the traceless dipoles of 6 defects in Si and diamond by 26%, with every clear sign right. Most of those levels' shifts are largely the band's own. No other host was checked, and so no oxide or nitride."], "members": [{"member": "Li on a site of Zn", "HSE06": 12.3, "DD-r²SCAN": 10.9, "r²SCAN": 10.1}, {"member": "a vacancy of Zn", "HSE06": 9.2, "DD-r²SCAN": 7.9, "HSEsol": 7.6}], "agreement": {"margin": 0.7, "all methods": {"on_each_member's_sign": {"agree": 2, "disagree": 0}, "on_each_pair's_order": {"agree": 1, "disagree": 0}}, "DD-r²SCAN against HSE06": {"on_each_member's_sign": {"agree": 2, "disagree": 0}, "on_each_pair's_order": {"agree": 1, "disagree": 0}, "mean_difference": -1.35, "mean_absolute_difference_as_percent_of_the_mean_size": 12.6, "mean_absolute_difference_in_changes_between_members_as_percent_of_their_mean_size": 3.2}}}]}